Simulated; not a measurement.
{"property": "local vibrational modes of a defect", "host": "zinc-blende AlAs", "formula": "AlAs", "defect": "O on a site of As paired with a vacancy of Al", "symbol": "O_As–v_Al", "charge": "0", "space_group_of_the_host": "F-43m", "series": ["Local modes of O on a site of As paired with another defect, in zinc-blende AlAs", "Local modes of O_As–v_Al in zinc-blende AlAs, by charge", "Local modes of O_As–v_Al(0) across hosts"], "method": "Every value is calculated by DFT, and not measured, in the plane-wave PAW program VASP 6.6.1, and is in the meta-GGA r²SCAN unless it's under another method's name. The cell has 64 sites, on the lattice of r²SCAN in our DFT code, with a shifted 2×2×2 k-mesh, a cutoff of 500 eV and the PAW files Al, As_GW and O_GW_new. Each run began with a rough one in PBEsol. The form and spin that it starts from were the lowest at this charge in HSE06, in a search of many sites, shapes and spins in our DFT code, on an earlier build, in which this charge is stable for some Fermi levels. That leaves out states whose carrier spreads into the host's bands. Such a search misses a lower form in about 4% of cases. r²SCAN relaxed that start, and moved the light atom (O#1) by ±0.02 Å along three axes. The other force constants began as the perfect supercell's in r²SCAN, with guessed springs for new bonds. Those that a local mode needs were then calculated, by further moves along it, until at least 95% of it lay along calculated moves. That analysis is by our own code. To compare methods, r²SCAN, the screened hybrid HSE06 and the GGAs PBEsol and RPBE were each set to relax the defect in a cell of 64 sites with one k-point, and to move it there along the highest of those modes, up to three (only the highest of a degenerate set), allowing for a small change in their shape. All keep that one lattice. Each method's own would change its values. There is no dispersion term, spin–orbit coupling, temperature or zero-point expansion of the lattice.", "lab_check": "For modes of heavier atoms, r²SCAN passed a check against 45 measured lines in semiconductors, with none in an oxide. It found no mode for one. Its harmonic values of the rest were 2.0% off on average and 9% at worst, and its changes between defects in one host were 8% off, with the right sign in 269 of the 270 that were over 3%. HSE06 was about 2% off, and PBEsol and RPBE 3 to 4% too low. Over both H and heavier atoms, 45 isotope shifts were 4.6% off. Most of the measured lines were read in abstracts, reviews and tables, and no mode in a gap of the host's bands was among them.", "known_error": "No larger cell was tried in this host. In silicon, a cell of this size with this k-mesh mostly gave wavenumbers up to 3% lower than one of 216 sites, and another structure for H beside Pt or Ag. Harder PAW files at 950 eV changed 115 defects' modes by 0.5% on average and 7% at most. Moving every atom changed three defects' by at most 0.2%. A mode near a band's edge can count as local in one cell and not in another, and one can be missed if it's weakly localised, above all in a gap, or if it lies mostly on a displaced neighbour. Under 1,000 cm⁻¹ HSE06's values, which come from its forces, are now and then rough. ", "definitions": "A local mode here lies outside the perfect crystal's phonon bands (over 1% above their top, or in a gap and 2.5% clear of them), and has at least 30% of its kinetic energy on the light atoms and their neighbours. The defect's other atoms may have modes of their own, which are given apart, and only where they were calculated and lie over 2% above the bands. The point group is that of the atoms within about 3 Å of the defect, to 0.05 Å. Modes that it makes degenerate are given as one, at their mean, since the cell's shape and its k-points can split them, and can lower the point group too. Wavenumbers are harmonic unless they're called anharmonic, and are for each element's commonest isotope. Whether a mode shows in infrared absorption or Raman scattering isn't calculated. A light atom's force constants and own wavenumbers are with every other atom held, along its three principal axes, and aren't lines of a spectrum. Its quartiles are those of the wavenumbers among which its kinetic energy along that axis is shared once all atoms move. Inside the host's bands these are rough, since they rest mostly on the perfect crystal's force constants, and are no sharp lines. A small v is a vacancy.", "notes": ["In the search another spin lay within about 0.1 eV, so its spin is undecided."], "structure_in_r²SCAN": {"shape": "One O lies 0.63 Å from a 4-fold site of As, with 3 Al at 1.92 Å. A 4-fold site of Al is empty, 3.09 Å from the O.", "point_group": "C3v", "atoms_Å": {"O#1": "0.000 0.000 0.000", "Al#2": "-0.909 -1.430 -0.908", "Al#3": "-0.909 0.908 1.430", "Al#4": "1.430 0.909 -0.909", "Al#5": "-1.037 -4.554 -3.853", "As#6": "-2.358 -3.078 0.354", "Al#7": "-3.854 1.037 4.554", "As#8": "-2.358 -0.355 3.078", "Al#9": "-1.037 3.853 4.554", "As#10": "0.354 2.358 3.077", "As#11": "-2.464 2.464 0.321", "Al#12": "4.554 3.853 -1.037", "As#13": "0.461 -3.200 3.200", "As#14": "3.198 -3.198 0.465", "As#15": "3.198 -0.465 3.197"}, "largest_force_left_eV/Å": 0.005}, "electrons_in_r²SCAN": {"net_spin_μB": 2, "moments_in_the_atoms'_spheres_μB": {"As#13": 0.24, "As#14": 0.24, "As#15": 0.24}, "least_gap_within_one_spin_at_the_k_point_eV": 0.49, "energies_of_other_net_spins_above_it_unrelaxed_with_64_sites_and_one_k_point_eV": {"0 μB, with every electron paired (opposed spins weren't tried, and may lie lower)": 0.35, "4 μB": 2.08}}, "top_of_the_host's_phonon_bands_in_r²SCAN": "404 cm⁻¹, from the force constants of a perfect cell of 216 sites. Those lack the long-range field of the longest longitudinal optical waves, which may lie higher, or in a gap. Without that field a gap among the optical bands can also close, and a mode in it then isn't listed.", "local_modes": [{"r²SCAN_wavenumber_cm⁻¹": 474, "degeneracy": 2, "split_in_this_cell_into_cm⁻¹": [474, 473], "lies": "17% above the host's phonon bands", "shares_of_its_kinetic_energy": {"O#1": 0.75, "Al#2": 0.07, "Al#3": 0.07, "Al#4": 0.07}, "isotopes_in_r²SCAN": [{"change": "¹⁸O in place of ¹⁶O at O#1", "wavenumber_cm⁻¹": 454, "shift_cm⁻¹": -19.8}], "by_method_with_64_sites_and_one_k_point_cm⁻¹": {"r²SCAN": 480, "HSE06": 480, "PBEsol": 471, "RPBE": 470}, "methods'_range_as_%_of_their_mean": 2.0}, {"r²SCAN_wavenumber_cm⁻¹": 415, "degeneracy": 1, "lies": "3% above the host's phonon bands, but so near them that the longest longitudinal optical waves, which the cell lacks, may reach it", "shares_of_its_kinetic_energy": {"Al#2": 0.23, "Al#3": 0.23, "Al#4": 0.23, "O#1": 0.18}, "moves_for_a_longest_of_1": {"O#1": "0.58 -0.58 0.58", "Al#2": "-0.56 -0.39 -0.57", "Al#3": "-0.56 0.57 0.38", "Al#4": "0.38 0.56 -0.56", "Al#5": "-0.14 -0.04 0.02", "As#6": "0.04 0.04 0.02", "Al#7": "0.01 0.14 0.04", "As#8": "0.04 -0.02 -0.04", "Al#9": "-0.14 -0.02 0.04", "As#10": "0.02 -0.04 -0.04", "As#11": "0.05 -0.05 0.04", "Al#12": "0.04 -0.02 -0.14"}, "changes_of_bonds_with_those_moves": {"O#1–Al#3": 0.94, "O#1–Al#2": 0.93, "O#1–Al#4": 0.93}, "isotopes_in_r²SCAN": [{"change": "¹⁸O in place of ¹⁶O at O#1", "wavenumber_cm⁻¹": 412, "shift_cm⁻¹": -3.5}], "by_method_with_64_sites_and_one_k_point_cm⁻¹": {"r²SCAN": 416, "HSE06": 418, "PBEsol": 409, "RPBE": 410}, "methods'_range_as_%_of_their_mean": 2.1}, {"r²SCAN_wavenumber_cm⁻¹": 312, "degeneracy": 2, "split_in_this_cell_into_cm⁻¹": [312, 312], "lies": "in the gap between the host's phonon bands, from 217 to 329 cm⁻¹", "motion": "It's mostly a motion of other atoms, with under a tenth of its kinetic energy on O#1.", "shares_of_its_kinetic_energy": {"Al#2": 0.12, "Al#3": 0.11, "Al#4": 0.11, "Al#9": 0.06, "Al#5": 0.05, "Al#7": 0.04, "Al#12": 0.04}, "by_method_with_64_sites_and_one_k_point_cm⁻¹": {"r²SCAN": 313, "HSE06": 315, "PBEsol": 308, "RPBE": 314}, "methods'_range_as_%_of_their_mean": 2.2}, {"r²SCAN_wavenumber_cm⁻¹": 271, "degeneracy": 1, "lies": "in the gap between the host's phonon bands, from 217 to 329 cm⁻¹", "shares_of_its_kinetic_energy": {"O#1": 0.52, "Al#4": 0.07, "Al#2": 0.07, "Al#3": 0.07, "As#11": 0.06}, "moves_for_a_longest_of_1": {"O#1": "0.57 -0.58 0.58", "Al#2": "0.18 -0.09 0.19", "Al#3": "0.19 -0.18 0.10", "Al#4": "0.09 -0.19 0.19", "As#11": "-0.10 0.10 -0.06"}, "direction_of_O#1's_move": "0° from a ⟨111⟩ direction", "isotopes_in_r²SCAN": [{"change": "¹⁸O in place of ¹⁶O at O#1", "wavenumber_cm⁻¹": 262, "shift_cm⁻¹": -8.6}]}, {"r²SCAN_wavenumber_cm⁻¹": 243, "degeneracy": 2, "split_in_this_cell_into_cm⁻¹": [244, 243], "lies": "in the gap between the host's phonon bands, from 217 to 329 cm⁻¹", "shares_of_its_kinetic_energy": {"Al#2": 0.15, "Al#3": 0.15, "Al#4": 0.15, "O#1": 0.12, "As#6": 0.05, "As#8": 0.05, "As#10": 0.05}, "isotopes_in_r²SCAN": [{"change": "¹⁸O in place of ¹⁶O at O#1", "wavenumber_cm⁻¹": 242, "shift_cm⁻¹": -1.9}]}], "light_atoms_in_r²SCAN": [{"atom": "O#1", "neighbours_Å": {"Al#3": 1.922, "Al#2": 1.922, "Al#4": 1.923}, "principal_axes": [{"axis": "-0.29 0.52 0.81", "force_constant_eV/Å²": 10.8, "own_wavenumber_cm⁻¹": 429, "quartiles_cm⁻¹": [470, 470, 470]}, {"axis": "0.76 0.63 -0.13", "force_constant_eV/Å²": 10.8, "own_wavenumber_cm⁻¹": 429, "quartiles_cm⁻¹": [470, 470, 470]}, {"axis": "-0.58 0.58 -0.58", "force_constant_eV/Å²": 5.89, "own_wavenumber_cm⁻¹": 317, "quartiles_cm⁻¹": [270, 270, 380]}]}], "bonds_by_method_with_64_sites_and_one_k_point_Å": {"mean from O#1 to Al#3, Al#2 and Al#4": {"r²SCAN": 1.921, "HSE06": 1.919, "PBEsol": 1.918, "RPBE": 1.929}}, "host_crystal": {"primitive_cell_Å": ["2.8394 -2.8394 0.0000", "-2.8394 0.0000 -2.8393", "2.8394 2.8394 0.0000"], "supercell_matrices": {"64 sites": [[-2, -4, -2], [-2, 0, 2], [-2, 0, -2]]}}, "run_times": ["r²SCAN relaxation, force constants and local modes, in VASP, in the small cell, on a 2×2×2 k-mesh (63 atoms): 8,577 s on 32 vCPUs (AMD EPYC).", "r²SCAN relaxation and displacements, in VASP, in the small cell (63 atoms): 834 s on 16 vCPUs (AMD EPYC).", "HSE06 relaxation and displacements, in VASP, in the small cell (63 atoms): 1,055 s on 32 vCPUs (AMD EPYC).", "PBEsol relaxation and displacements, in VASP, in the small cell (63 atoms): 510 s on 16 vCPUs (Intel Xeon).", "RPBE relaxation and displacements, in VASP, in the small cell (63 atoms): 442 s on 16 vCPUs (Intel Xeon).", "r²SCAN single point at another spin, in VASP, in the small cell, 2 runs (63 atoms): 101 to 104 s each on 16 vCPUs (AMD EPYC)."]}